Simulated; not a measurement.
{"formula": "Cs3TeO3F3", "space_group": "R3", "property": "effective masses", "method": {"name": "r²SCAN without spin–orbit coupling or phonons, as the bare bands' conductivity masses, averaged over each edge's carriers at 300 K", "program": "The DFT code and BoltzTraP2 26.3.1", "known_error": "We have no test on bands as narrow as its holes', whose masses depend strongly on the functional, and whose real carriers often hop as small polarons, while in our tests the electrons' masses of 12 semiconductors were 8% off HSE06's."}, "notes": ["A carrier's mass is the harmonic mean over directions.", "The distance to the next band is the least at one k-point, among the states within 0.1 eV of the edge.", "A density-of-states mass gives the effective density of states at 300 K, and can lie under the conductivity mass where a band isn't parabolic.", "Values are capped at 50 mₑ. A heavier mass is only rough, and the interpolation's noise can make it far too light.", "The remaining notes are on the crystal's structure and ground state.", "The gap in r²SCAN is typically 20 to 30% too narrow, by our tests."], "structure": {"cell": {"a": 6.742, "c": 16.484}, "sites": [["Cs", "3a", 0, 0, 0], ["Cs", "3a", 0, 0, 0.2422], ["Cs", "3a", 0, 0, 0.4956], ["Te", "3a", 0, 0, 0.7565], ["O", "9b", 0.0519, 0.4991, 0.4717], ["F", "9b", 0.1851, 0.7668, 0.3383]], "relaxed_in": "r²SCAN", "starting_structure": "a guess, made by putting other elements into another crystal's structure, and relaxing or resizing it with learned potentials"}, "values": {"electron_mass_mₑ": 0.72, "electron_masses_by_direction_mₑ": {"in the ab plane": 0.73, "along c": 0.7}, "electron_density_of_states_mass_mₑ": 0.68, "effective_density_of_conduction_states_at_300_K_per_cm3": 1.4e+19, "conduction_bottom_at": "Γ", "distance_to_the_next_conduction_band_eV": 2.82, "hole_mass_mₑ": 18, "hole_masses_by_direction_mₑ": {"in the ab plane": 12, "along c": "over 50"}, "hole_density_of_states_mass_mₑ": 13, "effective_density_of_valence_states_at_300_K_per_cm3": 1.2e+21, "valence_top_at": "Γ", "distance_to_the_next_valence_band_eV": 0.11}, "ground_state": {"method": "r²SCAN", "program": "dft", "energy_above_hull_meV_per_atom": 0, "magnetic_order": "none"}, "notes_on_the_results": {"notes": ["Holes, whose edge lies at Γ: 12.1 mₑ in the ab plane and 480 along c, with a harmonic mean of 17.9. Their density-of-states mass, with all bands and valleys, is 13.4 mₑ. At the edge's own wavevector, the next band lies 0.15 eV lower. Among the states within 0.1 eV of the edge, that vertical distance falls to about 0.11 eV."]}, "run_times": {"this_property": ["r²SCAN single point with band energies, 3 runs (10 atoms, 50 k-points): from 13 s (bands at 40 k-points) to 20 s (bands at 89 k-points) on 4 vCPUs (Intel Xeon), summing to 49 s.", "r²SCAN single point with band energies, 2 runs (10 atoms, 50 k-points, bands at 320 k-points): 28 to 34 s each on 16 vCPUs (Intel Xeon).", "BoltzTraP2, band interpolation and Boltzmann transport (10 atoms, 4 bands, 185 irreducible k-points): 5 s on 4 vCPUs (AMD EPYC).", "Together these used 20 vCPU-minutes."]}}